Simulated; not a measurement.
{"formula": "Rb2Al(IO3)6", "space_group": "R-3", "property": "orbital make-up of the electronic states", "method": {"name": "r²SCAN, with Löwdin's projections of the states", "program": "our DFT code", "known_error": "In our tests on 61 crystals, our DFT code and VASP agreed within 0.05 eV on a centre and 1 point on a share nine times in ten, but another choice of orbitals often changes a share by 10 to 60% of itself, and typically moves a centre by 0.1 eV, or by 0.3 for an early metal's d and 0.7 for a metal's p."}, "notes": ["Our DFT code projects the states on free atoms' orbitals, made orthogonal by Löwdin's method, and our own script averages over energy, so counts and shares are approximate.", "A shell's centre is the mean energy of the middle 80% of its filled states, over all its element's atoms, and its marks are the means around their 10% and 90% points. Its count includes its share of the bonds, so a formally empty shell has one too.", "What a shell has below the lowest energy that is counted, as in the 2s bands of N, O and F, is left out, so its count can be short.", "Energies are from the Fermi level, and states are counted down to −12 eV, or −17 for Rb 4p. A shell may have gaps between its marks, so its centre is a mean and needn't be a level. Weight in a distant band can pull a mark far out, and the centre too.", "Densities of states are of both spins, and are converged to about 5%, except beside narrow peaks and in dips. Those at the Fermi level are averaged over about 0.1 eV, so beside a steep edge they take in its tail.", "The empty d shell of Rb isn't projected on, though those of Ca, Sr and Ba are. So the other atoms' figures take in part of that weight, and can read up to about a fifth higher than they would beside one of those three.", "The rest of the states lies in shells that aren't named, such as most elements' outer s, or in no orbital, as between the atoms. Most metals' empty p shells aren't projected on, so their neighbours' counts and shares take in part of that weight.", "These states are calculated without spin–orbit coupling, which would split I 5p and Rb 4p.", "The remaining notes are on the crystal's structure and ground state.", "Without a U, r²SCAN can turn an insulating oxide or halide with moments into a metal.", "r²SCAN can give a metal moments that are too large, or that the real one lacks, and can choose the wrong order."], "caution": "The crystal's structure or ground state is in some doubt; see the notes after the results.", "structure": {"cell": {"a": 11.389, "c": 11.278}, "sites": [["Rb", "6c", 0, 0, 0.3332], ["Al", "3a", 0, 0, 0], ["I", "18f", 0.0269, 0.4115, 0.7737], ["O", "18f", 0.0406, 0.5681, 0.3668], ["O", "18f", 0.0626, 0.1511, 0.1038], ["O", "18f", 0.061, 0.5377, 0.1243]], "relaxed_in": "r²SCAN", "starting_structure": "a guess, made by putting other elements into another crystal's structure, and relaxing or resizing it with learned potentials"}, "values": {"filled_shells": {"Rb 4p": {"electrons_per_atom": 6.0, "centre_eV": -8.02, "lower_mark_eV": -8.2, "upper_mark_eV": -7.7}, "Al 3p": {"electrons_per_atom": 0.7, "centre_eV": -4.88, "lower_mark_eV": -9.1, "upper_mark_eV": -2.1}, "I 5p": {"electrons_per_atom": 2.2, "centre_eV": -5.05, "lower_mark_eV": -7.4, "upper_mark_eV": -2.2}, "O 2p": {"electrons_per_atom": 4.9, "centre_eV": -2.26, "lower_mark_eV": -5.8, "upper_mark_eV": -0.6}}, "states_at_the_fermi_level_per_eV_per_atom": 0.3, "mean_states_per_eV_per_atom_in_ranges_from_the_fermi_level": {"−1.5 to 0 eV": 0.98, "−0.3 to 0 eV": 0.51, "0 to 0.3 eV": 0.13, "0 to 1.5 eV": 0.026}, "shares_at_the_fermi_level_percent": {"O 2p": 81, "I 5p": 6, "the rest": 12}, "states_at_the_fermi_level_per_eV_per_atom_of_its_element": {"Al 3p": 0.011, "I 5p": 0.087, "O 2p": 0.37}}, "ground_state": {"method": "r²SCAN", "program": "our DFT code", "energy_above_hull_meV_per_atom": 16, "magnetic_order": "ferromagnetic", "kind_of_order_is_decided_in_this_method": false}, "notes_on_the_results": {"notes": ["Within 1.5 eV of the Fermi level the density of states, per eV and atom and averaged over about 0.1 eV, is highest (1.42) at −1.00 eV. It stays above half of that from −2.23 to −0.38 eV, which reaches beyond those 1.5 eV. Within 1.5 eV of the Fermi level it is lowest (0.000) at the upper end of that range.", "The remaining notes are on the crystal's structure and ground state.", "The magnetic order is undecided, since no order with opposed spins was tried.", "The ground state's Fermi level lies about 0.1 eV below a gap of about 3.7 eV, with 1 hole between them for every 27 atoms. A functional without exact exchange, or a high symmetry, can spread out a carrier that the real crystal traps."]}, "run_times": {"this_property": ["Our DFT code, r²SCAN single point with density of states (27 atoms, 5×5×5 k-mesh, 9×9×9 k-mesh for the density of states, spin-polarised): 4.0 min on 16 vCPUs (Intel Xeon)."]}}